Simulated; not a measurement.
{"material": "P2/c YTaO₄(001) on Fm-3m Cs₂TeCl₆(100)", "family": "junctions of semiconductors and insulators", "design": {"substrate": "Cs2TeCl6", "film": "YTaO4", "fit": 1}, "method": "One abrupt interface between two stoichiometric slabs in vacuum, at 0 K, with the film strained to the substrate. Indices are on the axes of each space group's standard setting. Each crystal was relaxed beforehand in r²SCAN+rVV10 in VASP. The learned potential PET-MAD ranked its faces and endings, and with D3 chose the arrangement, and but for magnetic metals and some other magnets set the film's thinning and inner displacements and each slab's far face, which DFT holds as they are. r²SCAN+rVV10 in our DFT code (PAW, 480 eV, dipole correction) relaxed up to 6 Å on each side of the interface, and the same atoms of each slab alone, for up to three pairs of endings. The values are those of the pair with the highest work of separation less the cost of its two cuts, which is the potential's less what the bare slabs gain in DFT. Band edges are those of the unstrained bulk crystals in HSE06, plus any spin–orbit shift from r²SCAN in VASP, lined up by the atoms' potentials in each slab's middle, and followed to the interface along any field there.", "check_against_measurements": {"summary": "The valence offsets were compared with published measurements on 103 pairs, whatever face was measured, and the conduction offsets on 40, many of them derived from measured gaps. They were 0.91 and 0.93 eV off (root mean square). Half of the valence offsets were within 0.38 eV, but 19 missed by over 1 eV, and the worst by 3.9 eV. Sorted afterwards, those with a face that is said to be made neutral by a partly filled plane, or with a warning of a field, did no better than predicting no change, and those with a gap of over 6 eV were about 1.2 eV off. The work and the dipole are unchecked. About a fifth of the library was added after this comparison: most of its magnets, ordered alloys and semimetals, every crystal of over 24 atoms, and those with Pr, Nd or a noble gas.", "properties": {"valence offset": {"bar": "missed, with a mean error in a change of 0.92 eV, against a bar of 0.35 and 1.76 for predicting no change", "least_change_taken_as_resolved": "0.95 eV"}, "conduction offset": {"bar": "missed, with a mean error in a change of 0.70 eV, against a bar of 0.35 and 1.42 for predicting no change", "least_change_taken_as_resolved": "0.95 eV"}}}, "known_limit": "Our DFT code often warns that a k-mesh, which is shifted off Γ, lacks the crystal's symmetry. For 107 bulk crystals with that warning, the HSE06 gaps were within 0.1 eV of VASP's. Its effect on the slabs is untested.", "warnings": ["Nothing tests how far the two crystals would react in time, or whether this interface could be grown. Other faces, endings or oxygen contents can give very different values."], "caution": "Some of these results are doubtful; see the notes after them.", "substrate": {"formula": "Cs2TeCl6", "space_group": "Fm-3m", "lattice_lengths_A": [10.383, 10.383, 10.383], "face": "(100)", "cells_in_the_ending": 1, "outer_planes_before_relaxing": "CsCl, TeCl₄ at 2.6 Å (the cut goes through a plane of Cs₂Cl₂, and leaves it partly filled, with CsCl)", "on_the_relaxed_bare_face": "each element's outermost atom lies at a depth of 0.0 Å for Cl, 0.4 Å for Cs and 2.6 Å for Te", "hse06_gap_eV": 3.19, "r2scan_rvv10_gap_without_spin_orbit_coupling_eV": 2.78, "spin_orbit_coupling_included": true, "bare_ionisation_energy_eV": 5.62, "bare_electron_affinity_eV": 2.43}, "film": {"formula": "YTaO4", "space_group": "P2/c", "lattice_lengths_A": [5.108, 5.432, 5.293], "face": "(001)", "cells_in_the_ending": 1, "outer_planes_before_relaxing": "O, O at 0.5 Å, YTa at 1.3 Å, O at 2.1 Å (the cut goes through a plane of O₂, and leaves it partly filled, with O)", "on_the_relaxed_bare_face": "each element's outermost atom lies at a depth of 0.0 Å for O, 1.0 Å for Y and 1.1 Å for Ta", "note": "The lattice lengths are the unstrained crystal's, and the bare levels the strained film's.", "hse06_gap_eV": 5.63, "r2scan_rvv10_gap_without_spin_orbit_coupling_eV": 4.56, "spin_orbit_coupling_included": true, "bare_ionisation_energy_eV": 8.56, "bare_electron_affinity_eV": 2.92}, "fit": "2 cells of YTaO₄(001) on 1 of Cs₂TeCl₆(100), with [110] along [011], in 53.9 Å² and 120 atoms; the film is strained by +1.6% and −4.4% in the plane and +1.0% along its normal", "values": {"valence_offset_eV": -1.24, "conduction_offset_eV": 1.2, "work_of_separation_J_per_m2": 0.35, "shortest_distance_across_A": 2.83, "interface_dipole_eV": 1.69, "alignment": "straddling (type I), with the lower conduction edge in Cs₂TeCl₆ and the higher valence edge in Cs₂TeCl₆"}, "standard_errors": {}, "definitions": {"valence_offset_eV": "The film's valence edge less the substrate's.", "conduction_offset_eV": "The film's conduction edge less the substrate's.", "work_of_separation_J_per_m2": "The energy to part the interface into two relaxed slabs, with the film still strained.", "shortest_distance_across_A": "The shortest distance between an atom of the substrate and one of the film.", "interface_dipole_eV": "How far joining raises the film's levels against the substrate's, from where a common vacuum level puts them."}, "search": ["the learned potential PET-MAD, with D3's dispersion, relaxed 32 placings, and has a work of separation of 0.36 J/m² for this one", "Cs₂TeCl₆ ends, before relaxing and in one cell of its face, in CsCl, TeCl₄ at 2.6 Å (the cut goes through a plane of Cs₂Cl₂, and leaves it partly filled, with CsCl)", "YTaO₄ ends, before relaxing and in one cell of its face, in O, O at 0.5 Å, YTa at 1.3 Å, O at 2.1 Å (the cut goes through a plane of O₂, and leaves it partly filled, with O)"], "other_endings": [], "bonding": "shortest distance across 2.83 Å (Y–Cl, the film's atom first); contacts within 1.17 times their covalent radii and 0.7 Å of both atoms' shortest: Y–Cl 1.9 per nm² at 2.83 Å, O–Cs 3.7 per nm² at 3.00–3.23 Å", "structure": {"cell_A": [[7.342, 0.0, 0.0], [0.0, 7.342, 0.0], [0.0, 0.0, 56.0]], "symbols": "Cs Cl Te Cl Cl Cl Cl Cl Cs Cs Cl Te Cl Cl Cl Cl Cl Cs Cs Cl Te Cl Cl Cl Cl Cl Cs Cs Cl Te Cl Cl Cl Cl Cl Cs O O Y Ta O O O O Y Ta O O O O Y Ta O O O O Y Ta O O O O Y Ta O O O O Y Ta O O O O Y Ta O O O O Y Ta O O O O Y Ta O O O O Y Ta O O O O Y Ta O O O O Y Ta O O O O Y Ta O O O O Y Ta O O", "substrate_atoms": 36, "positions_from_the_learned_potential_A": [[3.67, 0.0, 7.91], [3.66, 3.67, 7.56], [3.67, 3.67, 10.15], [1.88, 5.48, 10.21], [5.47, 1.85, 10.21], [1.87, 1.85, 10.21], [5.47, 5.49, 10.2], [3.68, 3.67, 12.7], [0.0, 3.67, 12.76], [3.67, 7.34, 12.84], [7.34, 7.34, 12.84], [0.0, 0.0, 15.41], [5.54, 1.8, 15.41], [1.8, 5.54, 15.41], [5.54, 5.54, 15.41], [1.8, 1.8, 15.41], [0.0, 0.0, 17.96], [3.67, 0.0, 18.0], [0.0, 3.67, 18.0], [3.67, 3.67, 18.05], [3.67, 3.67, 20.6], [1.87, 5.47, 20.6], [5.47, 1.87, 20.6], [1.87, 1.87, 20.6], [5.47, 5.47, 20.6], [3.67, 3.67, 23.15], [7.33, 3.66, 23.16], [3.66, 7.34, 23.22], [7.29, 7.33, 23.38], [7.32, 7.34, 25.85], [5.54, 1.8, 25.73], [1.77, 5.54, 25.68], [5.53, 5.54, 25.73], [1.77, 1.77, 25.67], [0.01, 0.02, 28.62], [0.07, 3.64, 28.08], [0.08, 6.85, 48.44], [6.84, 2.99, 48.3], [5.3, 6.62, 47.41], [5.24, 3.01, 47.38], [1.41, 4.94, 46.64], [5.5, 4.64, 46.33], [7.12, 6.87, 45.82], [3.73, 6.41, 45.6], [0.0, 4.86, 44.75], [3.78, 4.74, 44.73], [5.78, 1.1, 43.91], [5.31, 5.14, 43.56], [0.32, 6.74, 43.25], [7.17, 3.43, 42.91], [5.63, 6.99, 42.08], [5.51, 3.46, 42.08], [5.46, 1.79, 41.25], [5.94, 4.91, 40.84], [3.79, 3.7, 40.66], [4.27, 6.81, 40.24], [0.43, 5.29, 39.42], [4.22, 5.14, 39.41], [2.56, 5.18, 38.58], [5.72, 5.56, 38.18], [4.44, 3.48, 38.0], [0.26, 3.87, 37.6], [6.06, 0.08, 36.76], [5.94, 3.89, 36.77], [5.89, 2.23, 35.94], [6.33, 5.39, 35.59], [4.22, 4.1, 35.32], [4.63, 7.27, 34.94], [0.84, 5.73, 34.06], [4.61, 5.59, 34.12], [2.96, 5.73, 33.23], [6.15, 5.89, 33.02], [4.63, 3.83, 32.62], [0.79, 4.35, 32.1], [6.34, 0.07, 31.21], [6.34, 3.84, 31.64], [6.4, 2.34, 30.6], [5.9, 5.2, 30.47], [3.75, 3.18, 48.44], [3.16, 6.66, 48.3], [1.63, 2.95, 47.41], [1.57, 6.68, 47.38], [5.08, 1.27, 46.64], [1.83, 0.97, 46.33], [3.45, 3.2, 45.82], [0.06, 2.74, 45.6], [3.67, 1.19, 44.75], [0.11, 1.07, 44.73], [2.11, 4.77, 43.91], [1.64, 1.47, 43.56], [3.99, 3.07, 43.25], [3.5, 7.1, 42.91], [1.96, 3.32, 42.08], [1.84, 7.13, 42.08], [1.79, 5.46, 41.25], [2.27, 1.24, 40.84], [0.12, 0.02, 40.66], [0.6, 3.14, 40.24], [4.1, 1.61, 39.42], [0.55, 1.47, 39.41], [6.23, 1.51, 38.58], [2.05, 1.89, 38.18], [0.77, 7.15, 38.0], [3.93, 0.19, 37.6], [2.39, 3.75, 36.76], [2.27, 0.22, 36.77], [2.22, 5.9, 35.94], [2.64, 1.72, 35.6], [0.53, 0.43, 35.23], [1.01, 3.63, 34.91], [4.49, 2.03, 34.1], [0.93, 1.95, 34.09], [6.62, 2.29, 33.27], [2.48, 2.19, 33.02], [0.94, 0.29, 32.41], [4.43, 0.68, 32.13], [2.82, 4.3, 31.39], [2.66, 0.67, 31.43], [2.71, 6.39, 30.51], [2.58, 2.18, 30.37]], "relaxed_positions_A": [[3.67, 0.0, 7.91], [3.66, 3.67, 7.56], [3.67, 3.67, 10.15], [1.88, 5.48, 10.21], [5.47, 1.85, 10.21], [1.87, 1.85, 10.21], [5.47, 5.49, 10.2], [3.68, 3.67, 12.7], [0.0, 3.67, 12.76], [3.67, 7.34, 12.84], [7.34, 7.34, 12.84], [0.0, 0.0, 15.41], [5.54, 1.8, 15.41], [1.8, 5.54, 15.41], [5.54, 5.54, 15.41], [1.8, 1.8, 15.41], [0.0, 0.0, 17.96], [3.67, 0.0, 18.0], [0.0, 3.67, 18.0], [3.67, 3.67, 18.05], [3.67, 3.67, 20.6], [1.87, 5.47, 20.6], [5.47, 1.87, 20.6], [1.87, 1.87, 20.6], [5.47, 5.47, 20.6], [3.67, 3.67, 23.14], [7.33, 3.66, 23.19], [3.66, 7.34, 23.24], [7.3, 7.33, 23.36], [7.32, 7.33, 25.83], [5.54, 1.79, 25.73], [1.78, 5.54, 25.69], [5.54, 5.53, 25.74], [1.78, 1.78, 25.68], [0.05, 0.01, 28.59], [0.07, 3.63, 28.09], [0.08, 6.84, 48.43], [6.83, 2.98, 48.3], [5.3, 6.62, 47.4], [5.23, 3.0, 47.37], [1.4, 4.94, 46.63], [5.49, 4.64, 46.32], [7.11, 6.87, 45.81], [3.72, 6.41, 45.6], [-0.01, 4.86, 44.74], [3.77, 4.74, 44.72], [5.77, 1.09, 43.9], [5.3, 5.14, 43.55], [0.31, 6.74, 43.25], [7.17, 3.43, 42.9], [5.62, 6.99, 42.07], [5.5, 3.46, 42.08], [5.45, 1.79, 41.25], [5.93, 4.91, 40.83], [3.78, 3.69, 40.65], [4.26, 6.81, 40.23], [0.42, 5.28, 39.41], [4.21, 5.14, 39.4], [2.55, 5.17, 38.58], [5.71, 5.56, 38.17], [4.43, 3.48, 38.0], [0.26, 3.86, 37.59], [6.06, 0.08, 36.76], [5.94, 3.89, 36.76], [5.88, 2.22, 35.94], [6.33, 5.38, 35.57], [4.21, 4.1, 35.31], [4.62, 7.27, 34.93], [0.84, 5.74, 34.06], [4.62, 5.59, 34.12], [2.96, 5.74, 33.22], [6.15, 5.89, 33.01], [4.64, 3.84, 32.61], [0.8, 4.36, 32.09], [6.34, 0.07, 31.22], [6.35, 3.84, 31.63], [6.39, 2.34, 30.6], [5.9, 5.2, 30.46], [3.75, 3.17, 48.43], [3.16, 6.65, 48.3], [1.63, 2.95, 47.4], [1.56, 6.67, 47.37], [5.07, 1.27, 46.63], [1.82, 0.97, 46.32], [3.44, 3.2, 45.81], [0.05, 2.73, 45.6], [3.67, 1.18, 44.74], [0.1, 1.07, 44.72], [2.1, 4.76, 43.9], [1.63, 1.46, 43.55], [3.98, 3.07, 43.25], [3.5, 7.1, 42.9], [1.95, 3.32, 42.07], [1.83, 7.13, 42.08], [1.78, 5.46, 41.25], [2.26, 1.24, 40.83], [0.11, 0.02, 40.65], [0.59, 3.14, 40.23], [4.09, 1.61, 39.41], [0.54, 1.47, 39.4], [6.22, 1.5, 38.58], [2.04, 1.89, 38.17], [0.76, 7.15, 38.0], [3.93, 0.19, 37.59], [2.39, 3.75, 36.76], [2.27, 0.22, 36.76], [2.21, 5.89, 35.94], [2.63, 1.71, 35.58], [0.52, 0.43, 35.23], [1.01, 3.63, 34.91], [4.49, 2.03, 34.1], [0.93, 1.95, 34.09], [6.62, 2.3, 33.26], [2.48, 2.2, 33.01], [0.94, 0.3, 32.42], [4.44, 0.68, 32.12], [2.82, 4.3, 31.37], [2.66, 0.68, 31.43], [2.7, 6.4, 30.52], [2.57, 2.18, 30.37]], "largest_force_eV_per_A": 0.076}, "notes_on_the_results": {"warnings": ["Cs₂TeCl₆'s bare levels, and so the dipole, are those of its partly filled plane, and may be far from a real surface's. So may the line-up, where the crystals hardly bond.", "YTaO₄'s bare levels, and so the dipole, are those of its partly filled plane, and may be far from a real surface's. So may the line-up, where the crystals hardly bond."]}, "run_times": ["structure search with the learned potential PET-MAD and D3 (120 atoms): 302 s on 16 vCPUs (AMD EPYC).", "r²SCAN+rVV10 potentials and edges of a bulk crystal in our DFT code, 2 runs (9 to 12 atoms): 4 to 7 s each on 16 vCPUs (AMD EPYC).", "HSE06 band edges of a bulk crystal in our DFT code, 2 runs (9 to 12 atoms): 10 to 12 s each on 16 vCPUs (AMD EPYC).", "r²SCAN+rVV10 relaxation of a slab in our DFT code, 3 runs (36 to 120 atoms): 23 to 213 s each on 16 vCPUs (AMD EPYC, Intel Xeon).", "r²SCAN+rVV10 single point of a slab in our DFT code, 3 runs (36 to 120 atoms): 20 to 289 s each on 16 vCPUs (AMD EPYC, Intel Xeon)."]}